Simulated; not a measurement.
{"formula": "LuCrO4Cl", "space_group": "C2/m", "property": "band gap", "method": {"name": "HSE06, without phonons or spin–orbit coupling, but for the values that name the coupling", "program": "dft", "known_error": "We have no test on chromates, and in our tests on 35 oxides of other early transition metals with wide gaps, HSE06 lay 1.0 eV above the measured edge of absorption on average."}, "notes": ["The chromate ion also absorbs light below this gap, by an excitation within the ion, so the gap is no edge of absorption.", "Coordinates of k are in the reciprocal axes of the conventional cell."], "values": {"band_gap_eV": 2.39, "gap_type": "indirect", "valence_top_at": "zone-boundary point k = (0.5, 0.5, 0)", "conduction_bottom_at": "zone-boundary point k = (0, 0, 0.5)", "least_direct_gap_eV": 2.72, "least_direct_gap_at": "Γ", "band_gap_with_spin_orbit_eV": 2.39}, "structure": {"cell": {"a": 9.771, "b": 6.995, "c": 6.527, "beta": 105.61}, "sites": [["Lu", "4i", 0.2238, 0, 0.1131], ["Cr", "4i", 0.3613, 0, 0.7306], ["Cl", "4i", 0.0145, 0, 0.7614], ["O", "4i", 0.2871, 0, 0.4784], ["O", "4i", 0.4678, 0, 0.2265], ["O", "8j", 0.1913, 0.3147, 0.1482]], "relaxed_in": "r²SCAN", "starting_structure": "a guess, made by putting other elements into a known structure and scaling its cell"}, "ground_state": {"method": "r²SCAN", "program": "dft", "energy_above_hull_meV_per_atom": 0, "band_gap_eV": 1.55, "magnetic_order": "none"}, "notes_on_the_results": {"notes": ["Spin–orbit coupling doesn't change the gap in r²SCAN on this structure, and so is taken not to change HSE06's."]}, "run_times": {"this_property": ["HSE06 single point with band energies (14 atoms, 48 k-points, bands at 7 k-points): 20 s on 16 vCPUs (Intel Xeon).", "r²SCAN+SOC single point with band energies (14 atoms, 48 k-points, with a search for the band edges over many further k-points): 3.4 min on 16 vCPUs (AMD EPYC).", "Together these used 60 vCPU-minutes.", "Of these, the runs added for a study of the band edges with spin–orbit coupling (methods run: r²SCAN+SOC) used 54 vCPU-minutes.", "A calculation may also rest on runs that weren't added for it."]}}